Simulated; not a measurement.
{"formula": "FrReF6", "space_group": "R-3m", "property": "effective masses", "method": {"name": "r²SCAN without spin–orbit coupling or phonons, as the bare bands' conductivity masses, averaged over each edge's carriers at 300 K", "program": "The DFT code and BoltzTraP2 26.3.1"}, "notes": ["A carrier's mass is the harmonic mean over directions.", "The distance to the next band is the least at one k-point, among the states within 0.1 eV of the edge.", "The masses are averaged over magnetic domains.", "A density-of-states mass is that of one band with both spins which would hold as many carriers.", "Spin–orbit coupling on its heavy atoms can change the masses markedly.", "The moments are held in their order, which a real crystal may have lost at 300 K. Another order, even of nearly the same energy, can halve or double a heavy mass.", "Coordinates of k are in the reciprocal axes of the conventional cell.", "The remaining notes are on the crystal's structure and ground state.", "Nearly all the compounds of Fr from which the hull is built are copies of like elements' compounds, so a missing competing phase is likelier than usual.", "The magnetic orders were compared without spin–orbit coupling, which is strong on Re, and can change which is lowest.", "r²SCAN can choose the wrong magnetic order, or give one to a crystal that really has none."], "caution": "Some of these results are doubtful; see the notes after them.", "structure": {"cell": {"a": 8.148, "c": 8.246}, "sites": [["Fr", "3a", 0, 0, 0], ["Re", "3b", 0, 0, 0.5], ["F", "18h", 0.108, 0.892, 0.6362]], "relaxed_in": "r²SCAN", "starting_structure": "a guess, made by putting other elements into another crystal's structure, with its cell estimated from like compounds, by learned potentials and a fit to DFT's volumes"}, "values": {"electron_mass_mₑ": 15, "electron_masses_by_direction_mₑ": {"in the ab plane": 15, "along c": 16}, "electron_density_of_states_mass_mₑ": 5.7, "effective_density_of_conduction_states_at_300_K_per_cm3": 3.4e+20, "conduction_bottom_at": "zone-boundary point k = (0.5, 0.5, 0)", "distance_to_the_next_conduction_band_of_its_spin_eV": 4.21, "distance_to_the_conduction_bottom_of_the_other_spin_eV": 0.82, "hole_mass_mₑ": 44, "hole_masses_by_direction_mₑ": {"in the ab plane": 45, "along c": 43}, "hole_density_of_states_mass_mₑ": 17, "effective_density_of_valence_states_at_300_K_per_cm3": 1.7e+21, "valence_top_at": "zone-boundary point k = (0.5, 0.5, 0)", "distance_to_the_next_valence_band_of_its_spin_eV": 0.0, "distance_to_the_valence_top_of_the_other_spin_eV": "over 3"}, "ground_state": {"method": "r²SCAN", "program": "dft", "energy_above_hull_meV_per_atom": 0, "magnetic_order": "ferromagnetic", "kind_of_order_is_decided_in_this_method": false}, "notes_on_the_results": {"notes": ["Holes, whose edge lies at the zone-boundary point k = (0.5, 0.5, 0): 44.6 mₑ in the ab plane and 42.9 along c, with a harmonic mean of 44.0. Their density-of-states mass, that of one band with both spins which would hold as many carriers as all their valleys do, is 16.5 mₑ. At the edge's own wavevector, the next band of its spin lies 0.10 eV lower. Among the states within 0.1 eV of the edge, that vertical distance falls to zero. The other spin's edge lies about 3.62 eV lower.", "The gap of these bands, 0.41 eV, is well under HSE06's, 1.89, so their edges may be other states than the real ones, or have other shapes.", "The remaining notes are on the crystal's structure and ground state.", "The magnetic order is undecided, since the lowest states are too close to rank with confidence.", "The gap depends on the order: in r²SCAN and on the same k-points, another state, with opposed spins and no net moment, has a gap that is 0.09 eV wider.", "A distortion to a lower symmetry strains the crystal by up to 2.0% and shifts atoms by up to 0.02 Å, which is averaged out in the structure that is given.", "Without a U, the gap in r²SCAN of a compound with moments on an open d shell can be several times too narrow."], "on_the_method": {"known_error": "We have no test on magnets or on bands as narrow as its electrons' and holes', whose masses depend strongly on the functional, and whose real carriers often hop as small polarons."}}, "run_times": {"this_property": ["r²SCAN single point with band energies, 4 runs (8 atoms, 240 k-points, spin-polarised): from 22 s (bands at 52 k-points) to 42 s (bands at 320 k-points) on 16 vCPUs, summing to 1.9 min.", "BoltzTraP2, band interpolation and Boltzmann transport (8 atoms, 3 bands, 137 irreducible k-points): 5 s on 4 vCPUs (Intel Xeon).", "Together these used 31 vCPU-minutes."]}}